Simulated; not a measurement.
{"material": "P-4m2 Ga₂AsP(001) [zincblende (100)] on Fd-3m MgIn₂S₄(100)", "family": "junctions of semiconductors and insulators", "design": {"substrate": "MgIn2S4", "film": "Ga2AsP", "fit": 1}, "method": "One abrupt interface between two stoichiometric slabs in vacuum, at 0 K, with the film strained to the substrate. Indices are on the axes of each space group's standard setting. Each crystal was relaxed beforehand in r²SCAN+rVV10 in VASP. The learned potential PET-MAD ranked its faces and endings, and with D3 chose the arrangement, and but for magnetic metals and some other magnets set the film's thinning and inner displacements and each slab's far face, which DFT holds as they are. r²SCAN+rVV10 in our DFT code (PAW, 480 eV, dipole correction) relaxed up to 6 Å on each side of the interface, and the same atoms of each slab alone, for up to three pairs of endings. The values are those of the pair with the highest work of separation less the cost of its two cuts, which is the potential's less what the bare slabs gain in DFT. Band edges are those of the unstrained bulk crystals in HSE06, plus any spin–orbit shift from r²SCAN in VASP, lined up by the atoms' potentials in each slab's middle, and followed to the interface along any field there.", "check_against_measurements": {"summary": "The valence offsets were compared with published measurements on 103 pairs, whatever face was measured, and the conduction offsets on 40, many of them derived from measured gaps. They were 0.91 and 0.93 eV off (root mean square). Half of the valence offsets were within 0.38 eV, but 19 missed by over 1 eV, and the worst by 3.9 eV. Sorted afterwards, those with a face that is said to be made neutral by a partly filled plane, or with a warning of a field, did no better than predicting no change, and those with a gap of over 6 eV were about 1.2 eV off. The work and the dipole are unchecked. About a fifth of the library was added after this comparison: most of its magnets, ordered alloys and semimetals, every crystal of over 24 atoms, and those with Pr, Nd or a noble gas.", "properties": {"valence offset": {"bar": "missed, with a mean error in a change of 0.92 eV, against a bar of 0.35 and 1.76 for predicting no change", "least_change_taken_as_resolved": "0.95 eV"}, "conduction offset": {"bar": "missed, with a mean error in a change of 0.70 eV, against a bar of 0.35 and 1.42 for predicting no change", "least_change_taken_as_resolved": "0.95 eV"}}}, "warnings": ["Under this face, Ga₂AsP's ordered cell has planes with unlike shares of As and P, where a random alloy's are alike. So its bare levels and the values belong to this ordering and ending, and needn't be the alloy's.", "Ga₂AsP is a small ordered cell, which stands for a crystal whose mixed atoms are usually disordered. Its gap and band edges may differ from a random one's by a few tenths of an eV.", "Nothing tests how far the two crystals would react in time, or whether this interface could be grown. Other faces, endings or oxygen contents can give very different values."], "caution": "Some of these results are doubtful; see the notes after them.", "substrate": {"formula": "MgIn2S4", "space_group": "Fd-3m", "lattice_lengths_A": [10.764, 10.764, 10.764], "face": "(100)", "cells_in_the_ending": 1, "outer_planes_before_relaxing": "InS₂, Mg at 1.4 Å, In₂S₄ at 2.8 Å (the cut goes through a plane of In₂S₄, and leaves it partly filled, with InS₂)", "on_the_relaxed_bare_face": "each element's outermost atom lies at a depth of 0.0 Å for S, 0.7 Å for In and 2.1 Å for Mg", "hse06_gap_eV": 2.73, "r2scan_rvv10_gap_without_spin_orbit_coupling_eV": 2.16, "spin_orbit_coupling_included": true, "bare_ionisation_energy_eV": 7.51, "bare_electron_affinity_eV": 4.79}, "film": {"formula": "Ga2AsP", "space_group": "P-4m2", "lattice_lengths_A": [3.912, 3.912, 5.561], "face": "(001)", "cells_in_the_ending": 2, "outer_planes_before_relaxing": "Ga, P₂ at 1.3 Å, Ga₂ at 2.7 Å", "on_the_relaxed_bare_face": "each element's outermost atom lies at a depth of 0.0 Å for Ga, 0.2 Å for P and 3.1 Å for As", "note": "The lattice lengths are the unstrained crystal's, and the bare levels the strained film's.", "hse06_gap_eV": 1.76, "r2scan_rvv10_gap_without_spin_orbit_coupling_eV": 1.45, "spin_orbit_coupling_included": true, "bare_ionisation_energy_eV": 4.94, "bare_electron_affinity_eV": 3.18}, "fit": "4 cells of Ga₂AsP(001) on 1 of MgIn₂S₄(100), with [010] along [011], in 57.9 Å² and 113 atoms; the film is strained by −2.7% and −2.7% in the plane and +2.5% along its normal", "values": {"valence_offset_eV": 1.98, "conduction_offset_eV": 1.01, "work_of_separation_J_per_m2": 0.71, "shortest_distance_across_A": 2.2, "interface_dipole_eV": -0.6, "alignment": "staggered (type II), with the lower conduction edge in MgIn₂S₄ and the higher valence edge in Ga₂AsP"}, "standard_errors": {}, "definitions": {"valence_offset_eV": "The film's valence edge less the substrate's.", "conduction_offset_eV": "The film's conduction edge less the substrate's.", "work_of_separation_J_per_m2": "The energy to part the interface into two relaxed slabs, with the film still strained.", "shortest_distance_across_A": "The shortest distance between an atom of the substrate and one of the film.", "interface_dipole_eV": "How far joining raises the film's levels against the substrate's, from where a common vacuum level puts them."}, "search": ["the learned potential PET-MAD, with D3's dispersion, relaxed 32 placings of 2 pairs of endings, and has a work of separation of 0.72 J/m² for this one", "MgIn₂S₄ ends, before relaxing and in one cell of its face, in InS₂, Mg at 1.4 Å, In₂S₄ at 2.8 Å (the cut goes through a plane of In₂S₄, and leaves it partly filled, with InS₂)", "Ga₂AsP(001) is made neutral by a partly filled outer plane, and ends, before relaxing and in 2 cells of its face, in Ga, P₂ at 1.3 Å, Ga₂ at 2.7 Å", "Ga₂AsP's indices are on its ordered cell's axes, and its (001) is the (100) face of its parent zincblende"], "other_endings": ["in the same DFT with Ga₂AsP ending in Ga, As₂ at 1.4 Å, Ga₂ at 2.9 Å, which ranks 0.08 J/m² behind: valence offset +2.03 eV, conduction offset +1.06 eV, dipole −0.67 eV and work of separation 0.63 J/m², with a bare ionisation energy of 4.81 eV for Ga₂AsP and Ga–S nearest across (its joined cell's furthest atom, of Mg, moved 1.49 Å; less sure, for a rearranged joined cell)"], "bonding": "shortest distance across 2.20 Å (Ga–S, the film's atom first); contacts within 1.17 times their covalent radii and 0.7 Å of both atoms' shortest: Ga–S 3.5 per nm² at 2.20–2.36 Å, P–In 3.5 per nm² at 2.49–2.71 Å", "structure": {"cell_A": [[7.612, 0.0, 0.0], [0.0, 7.612, 0.0], [0.0, 0.0, 56.0]], "symbols": "S In S Mg S S In In S S Mg S S In In S S Mg S S In In S S Mg S S In In S S Mg S S In In S S Mg S S In In S S Mg S In S Ga As As Ga Ga P P Ga Ga As As Ga Ga P P Ga Ga As As Ga Ga P P Ga Ga As As Ga Ga P P Ga Ga As As Ga Ga P P Ga Ga As As Ga Ga P P Ga Ga As As Ga Ga P P Ga Ga As As Ga Ga P P Ga", "substrate_atoms": 49, "positions_from_the_learned_potential_A": [[5.64, 0.52, 7.03], [3.84, 1.77, 7.8], [2.02, 3.24, 7.47], [6.57, 0.06, 9.16], [3.93, 5.58, 9.92], [3.9, 1.94, 10.33], [1.96, 3.84, 9.91], [5.65, 3.88, 10.53], [7.51, 2.09, 10.28], [7.6, 5.63, 10.17], [3.84, 7.39, 11.57], [5.9, 3.85, 13.01], [1.86, 3.84, 12.66], [0.11, 5.74, 12.85], [0.07, 1.94, 12.86], [1.84, 0.02, 12.94], [5.88, 7.59, 12.94], [3.81, 3.81, 14.21], [0.0, 1.8, 15.48], [0.0, 5.81, 15.48], [5.71, -0.0, 15.56], [1.9, -0.0, 15.56], [3.81, 5.81, 15.63], [3.81, 1.8, 15.63], [7.61, 3.81, 16.9], [2.01, -0.0, 18.18], [5.61, -0.0, 18.18], [3.81, 1.9, 18.25], [3.81, 5.71, 18.25], [5.61, 3.81, 18.32], [2.01, 3.81, 18.32], [0.0, 0.0, 19.59], [3.79, 5.6, 20.86], [3.81, 2.05, 21.04], [1.86, 3.87, 20.92], [5.72, 3.88, 20.93], [7.6, 2.06, 20.84], [7.6, 5.68, 21.08], [3.93, 7.52, 22.27], [5.85, 3.84, 23.57], [1.68, 3.8, 23.51], [7.53, 5.87, 23.71], [7.57, 1.88, 23.32], [1.89, 0.12, 23.76], [5.81, 0.16, 23.85], [3.75, 2.63, 23.93], [0.48, 5.68, 26.21], [2.22, 7.44, 26.44], [3.84, 1.79, 26.18], [6.31, 2.31, 48.97], [4.77, 6.11, 48.84], [4.05, 2.31, 48.83], [4.41, 0.41, 47.28], [4.41, 4.21, 47.28], [2.5, 4.22, 45.87], [2.51, 0.39, 45.87], [2.51, 2.31, 44.51], [6.31, 2.31, 44.51], [4.41, 6.11, 43.04], [4.41, 2.31, 43.04], [4.41, 0.4, 41.56], [4.41, 4.21, 41.56], [2.51, 4.21, 40.18], [2.51, 0.4, 40.18], [2.51, 2.31, 38.81], [6.31, 2.31, 38.81], [4.41, 6.11, 37.33], [4.41, 2.31, 37.33], [4.41, 0.4, 35.86], [4.41, 4.21, 35.86], [2.51, 4.21, 34.48], [2.51, 0.4, 34.48], [2.52, 2.3, 33.09], [6.3, 2.31, 33.09], [4.43, 6.12, 31.66], [4.41, 2.28, 31.62], [4.52, 0.35, 30.11], [4.48, 4.23, 30.18], [2.57, 4.62, 28.8], [2.43, 0.45, 28.91], [2.79, 2.55, 28.03], [2.5, 6.11, 48.97], [0.96, 2.31, 48.84], [0.24, 6.12, 48.83], [0.6, 4.21, 47.28], [0.6, 0.41, 47.28], [6.31, 0.41, 45.87], [6.31, 4.2, 45.87], [6.31, 6.11, 44.51], [2.51, 6.11, 44.51], [0.6, 2.31, 43.04], [0.6, 6.11, 43.04], [0.6, 4.21, 41.56], [0.6, 0.4, 41.56], [6.31, 0.4, 40.18], [6.31, 4.21, 40.18], [6.31, 6.11, 38.81], [2.51, 6.11, 38.81], [0.6, 2.31, 37.33], [0.6, 6.11, 37.33], [0.6, 4.21, 35.86], [0.6, 0.4, 35.86], [6.31, 0.4, 34.48], [6.31, 4.21, 34.48], [6.32, 6.12, 33.12], [2.5, 6.12, 33.09], [0.61, 2.32, 31.64], [0.59, 6.09, 31.65], [0.62, 4.21, 30.11], [0.45, 0.4, 30.2], [6.32, 0.57, 28.63], [6.31, 3.91, 28.74], [6.62, 6.01, 28.01]], "relaxed_positions_A": [[5.64, 0.52, 7.03], [3.84, 1.77, 7.8], [2.02, 3.24, 7.47], [6.57, 0.06, 9.16], [3.93, 5.58, 9.92], [3.9, 1.94, 10.33], [1.96, 3.84, 9.91], [5.65, 3.88, 10.53], [7.51, 2.09, 10.28], [7.6, 5.63, 10.17], [3.84, 7.39, 11.57], [5.9, 3.85, 13.01], [1.86, 3.84, 12.66], [0.11, 5.74, 12.85], [0.07, 1.94, 12.86], [1.84, 0.02, 12.94], [5.88, 7.59, 12.94], [3.81, 3.81, 14.21], [0.0, 1.8, 15.48], [0.0, 5.81, 15.48], [5.71, 0.0, 15.56], [1.9, 0.0, 15.56], [3.81, 5.81, 15.63], [3.81, 1.8, 15.63], [7.61, 3.81, 16.9], [2.01, 0.0, 18.18], [5.61, 0.0, 18.18], [3.81, 1.9, 18.25], [3.81, 5.71, 18.25], [5.61, 3.81, 18.32], [2.01, 3.81, 18.32], [0.0, 0.0, 19.59], [3.8, 5.58, 20.84], [3.82, 2.04, 20.93], [1.88, 3.85, 20.95], [5.71, 3.85, 20.97], [7.59, 2.08, 20.82], [7.59, 5.64, 21.06], [3.87, 7.54, 22.22], [5.86, 3.79, 23.61], [1.75, 3.79, 23.56], [7.62, 5.91, 23.7], [7.61, 1.85, 23.33], [1.84, 0.12, 23.57], [5.79, 0.12, 23.76], [3.79, 2.54, 24.18], [0.38, 5.77, 26.27], [2.41, 6.74, 27.26], [3.65, 1.34, 26.26], [6.3, 2.41, 49.1], [4.76, 6.21, 48.97], [4.04, 2.41, 48.96], [4.4, 0.51, 47.41], [4.4, 4.31, 47.41], [2.5, 4.32, 46.0], [2.5, 0.49, 46.0], [2.5, 2.41, 44.64], [6.3, 2.41, 44.64], [4.4, 6.21, 43.16], [4.4, 2.41, 43.16], [4.4, 0.5, 41.69], [4.4, 4.31, 41.69], [2.5, 4.31, 40.31], [2.5, 0.5, 40.31], [2.5, 2.41, 38.94], [6.3, 2.41, 38.94], [4.4, 6.21, 37.46], [4.4, 2.41, 37.46], [4.4, 0.5, 35.99], [4.4, 4.31, 35.99], [2.5, 4.31, 34.61], [2.5, 0.5, 34.61], [2.49, 2.4, 33.23], [6.29, 2.43, 33.24], [4.43, 6.19, 31.79], [4.4, 2.41, 31.76], [4.55, 0.47, 30.33], [4.54, 4.32, 30.28], [2.64, 4.52, 28.81], [2.41, 0.59, 29.28], [2.8, 2.42, 27.98], [2.5, 6.21, 49.1], [0.95, 2.41, 48.97], [0.23, 6.22, 48.96], [0.59, 4.31, 47.41], [0.59, 0.51, 47.41], [6.3, 0.51, 46.0], [6.3, 4.3, 46.0], [6.3, 6.21, 44.64], [2.5, 6.21, 44.64], [0.6, 2.41, 43.16], [0.6, 6.21, 43.16], [0.6, 4.31, 41.69], [0.6, 0.5, 41.69], [6.3, 0.5, 40.31], [6.3, 4.31, 40.31], [6.3, 6.21, 38.94], [2.5, 6.21, 38.94], [0.6, 2.41, 37.46], [0.6, 6.21, 37.46], [0.6, 4.31, 35.99], [0.6, 0.5, 35.99], [6.3, 0.5, 34.61], [6.3, 4.31, 34.61], [6.31, 6.2, 33.26], [2.49, 6.21, 33.23], [0.58, 2.47, 31.75], [0.58, 6.16, 31.76], [0.58, 4.32, 30.14], [0.35, 0.5, 30.4], [6.28, 0.71, 28.75], [6.28, 4.0, 28.76], [6.53, 6.15, 28.09]], "largest_force_eV_per_A": 0.062}, "notes_on_the_results": {"known_limit": "Our DFT code often warns that a k-mesh, which is shifted off Γ, lacks the crystal's symmetry. For 107 bulk crystals with that warning, the HSE06 gaps were within 0.1 eV of VASP's. Its effect on the slabs is untested. ", "warnings": ["MgIn₂S₄'s bare levels, and so the dipole, are those of its partly filled plane, and may be far from a real surface's. So may the line-up, where the crystals hardly bond.", "Ga₂AsP's bare levels, and so the dipole, are those of its partly filled plane, and may be far from a real surface's. So may the line-up, where the crystals hardly bond.", "The joined cell has rearranged, moving an atom of Mg in MgIn₂S₄ by 1.5 Å, and another search could end elsewhere."]}, "run_times": ["structure search with the learned potential PET-MAD and D3 (113 atoms): 275 s on 16 vCPUs (AMD EPYC).", "r²SCAN+rVV10 potentials and edges of a bulk crystal in our DFT code, 2 runs (4 to 14 atoms): 7 to 9 s each on 16 vCPUs (AMD EPYC, Intel Xeon).", "HSE06 band edges of a bulk crystal in our DFT code, 2 runs (4 to 14 atoms): 6 to 21 s each on 16 vCPUs (AMD EPYC, Intel Xeon).", "r²SCAN+rVV10 relaxation of a slab in our DFT code, 5 runs (49 to 113 atoms): 29 to 369 s each on 16 vCPUs (Intel Xeon).", "r²SCAN+rVV10 single point of a slab in our DFT code, 5 runs (49 to 113 atoms): 45 to 271 s each on 16 vCPUs (AMD EPYC, Intel Xeon)."]}